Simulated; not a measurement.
{"series": "Adsorption of the compounds MCl4 on hydroxylated α-Al₂O₃(0001), with 5.1 terminal OH and 5.1 bridging OH per nm²", "what_changes": "the central atom M", "about": "These values are gathered from the members' own records, and the series may have further members that aren't given here. A pair of members is compared in the methods that have both. The methods disagree on it if two put it in opposite orders, each by more than any stated margin, and it's otherwise too close to tell if one is within that margin. Signs are counted likewise. A percentage is null where the mean size is within the margin. Agreement between methods doesn't show that they're right.", "quantities": [{"quantity": "adsorption energy, in eV", "methods_and_checks": ["Plane-wave PAW DFT, with one adsorbate in a periodic slab's cell. A learned potential proposed the poses, r²SCAN+rVV10 relaxed the best, and the other functionals took its lowest structure, which they relaxed again on metals and left as it was elsewhere, so another form may be lower in them. Each value is for the lowest structure found in which the adsorbate stays whole, counted from the clean slab and the free adsorbate, and is negative for binding. A member that reacted in every start, or in effect in its lowest structure, is missing. Reactions weren't searched for and no barrier was calculated, so a member with no remark on a lower product may be only metastable too. Members can also differ in their cell, as each one's coverage shows, and unlike surfaces in their slab's thickness and in how fully they're ended."], "members": [{"member": "SiCl4", "note": "0.7 per nm²; Si bonded to the surface's O at 1.86 Å, hydrogen-bonded; the search also met a lower product of a reaction, at -1.40 eV in r²SCAN+rVV10; its class is unchecked against measurements", "r²SCAN+rVV10": -0.41, "rev-vdW-DF2": -0.27, "RPBE-D3": -0.15, "HSE06-D3": -0.5, "ωB97M-V": -0.45}, {"member": "TiCl4", "note": "0.7 per nm²; Ti bonded to the surface's O at 2.27 Å, hydrogen-bonded, with 1 O–H bond of the slab opened; its class is unchecked against measurements", "r²SCAN+rVV10": -1.23, "rev-vdW-DF2": -0.95, "RPBE-D3": -0.87, "HSE06-D3": -1.29, "ωB97M-V": -1.24}, {"member": "ZrCl4", "note": "0.7 per nm²; Zr bonded to the surface's O at 2.32 Å, hydrogen-bonded, with 1 O–H bond of the slab opened; its class is unchecked against measurements", "r²SCAN+rVV10": -2.06, "rev-vdW-DF2": -1.74, "RPBE-D3": -1.55, "HSE06-D3": -2.15, "ωB97M-V": -2.16}, {"member": "HfCl4", "note": "0.7 per nm²; Hf bonded to the surface's O at 2.29 Å, hydrogen-bonded, with 1 O–H bond of the slab opened; its class is unchecked against measurements", "r²SCAN+rVV10": -2.07, "rev-vdW-DF2": -1.73, "RPBE-D3": -1.53, "HSE06-D3": -2.16, "ωB97M-V": -2.18}], "agreement": {"margin": 0.05, "all methods": {"on_each_member's_sign": {"agree": 4, "disagree": 0}, "on_each_pair's_order": {"agree": 5, "disagree": 0, "too_close_to_tell": 1}}, "rev-vdW-DF2 against r²SCAN+rVV10": {"on_each_member's_sign": {"agree": 4, "disagree": 0}, "on_each_pair's_order": {"agree": 5, "disagree": 0, "too_close_to_tell": 1}, "mean_difference": 0.27, "mean_absolute_difference_as_percent_of_the_mean_size": 18.7, "mean_absolute_difference_in_changes_between_members_as_percent_of_their_mean_size": 11.0}, "RPBE-D3 against r²SCAN+rVV10": {"on_each_member's_sign": {"agree": 4, "disagree": 0}, "on_each_pair's_order": {"agree": 5, "disagree": 0, "too_close_to_tell": 1}, "mean_difference": 0.417, "mean_absolute_difference_as_percent_of_the_mean_size": 28.9, "mean_absolute_difference_in_changes_between_members_as_percent_of_their_mean_size": 17.0}, "HSE06-D3 against r²SCAN+rVV10": {"on_each_member's_sign": {"agree": 4, "disagree": 0}, "on_each_pair's_order": {"agree": 5, "disagree": 0, "too_close_to_tell": 1}, "mean_difference": -0.0825, "mean_absolute_difference_as_percent_of_the_mean_size": 5.7, "mean_absolute_difference_in_changes_between_members_as_percent_of_their_mean_size": 1.5}, "ωB97M-V against r²SCAN+rVV10": {"on_each_member's_sign": {"agree": 4, "disagree": 0}, "on_each_pair's_order": {"agree": 5, "disagree": 0, "too_close_to_tell": 1}, "mean_difference": -0.065, "mean_absolute_difference_as_percent_of_the_mean_size": 4.5, "mean_absolute_difference_in_changes_between_members_as_percent_of_their_mean_size": 6.2}}}]}